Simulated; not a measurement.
{"formula": "Ca3YAs3", "space_group": "P2_13", "property": "band gap", "method": {"name": "HSE06, without phonons or spin–orbit coupling, but for the values that name the coupling", "program": "dft", "known_error": "In our tests on 150 semiconductors to which it gave 1 to 4 eV, HSE06 missed the measured gap by 0.3 eV on average, and was up to about 1 eV too narrow in ionic ones."}, "notes": ["HSE06's band edges were sought on its k-mesh, at points where the ground state's bands lie at or near their edges, and where its own levels pointed to a narrower gap. So a place that symmetry doesn't fix is usually taken from those bands, and is only rough.", "In our tests on 16 gaps under 4 eV, HSE06 with the coupling was 0.2 eV narrower than measured on average, and it can be 1 eV narrower in an ionic crystal.", "Coordinates of k are in the reciprocal axes of the conventional cell."], "structure": {"cell": {"a": 8.872}, "sites": [["Ca", "4a", 0.0667, 0.0667, 0.0667], ["Ca", "4a", 0.5707, 0.5707, 0.5707], ["Ca", "4a", 0.8141, 0.8141, 0.8141], ["Y", "4a", 0.3152, 0.3152, 0.3152], ["As", "12b", 0.0058, 0.2495, 0.38]], "relaxed_in": "r²SCAN", "starting_structure": "a guess, made by putting other elements into another crystal's structure, and relaxing or resizing it with learned potentials"}, "values": {"band_gap_eV": 1.65, "gap_type": "indirect", "valence_top_at": "Γ", "conduction_bottom_at": "near k = (0.3, 0, 0)", "least_direct_gap_eV": 1.72, "least_direct_gap_at": "Γ", "band_gap_with_spin_orbit_eV": 1.56}, "ground_state": {"method": "r²SCAN", "program": "dft", "energy_above_hull_meV_per_atom": 4, "band_gap_eV": 1.36, "magnetic_order": "none"}, "notes_on_the_results": {"notes": ["At their nearest, the two edges' k-points lie 0.21 Å⁻¹ apart.", "The gap with spin–orbit coupling is HSE06's, less the 0.09 eV that the coupling takes from the gap in r²SCAN on this structure."]}, "run_times": {"this_property": ["HSE06 single point with band energies (28 atoms, 3×3×3 k-mesh, bands at 4 k-points): 50 s on 32 vCPUs (AMD EPYC).", "r²SCAN+SOC single point with band energies (28 atoms, 3×3×3 k-mesh, with a search for the band edges over many further k-points): 2.9 min on 16 vCPUs (AMD EPYC).", "Together these used 73 vCPU-minutes.", "Of these, the runs added for a study of the band edges with spin–orbit coupling (methods run: r²SCAN+SOC) used 46 vCPU-minutes.", "A calculation may also rest on runs that weren't added for it."]}}